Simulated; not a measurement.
{"property": "nucleation of a metal on a surface: a small cluster, flat against heaped", "metal": "Mo", "atoms": 4, "substrate": "W(110)", "series": ["Mo clusters on W(110), by the number of atoms", "Clusters of 4 atoms on W(110), by the metal", "Clusters of 4 Mo atoms, by the substrate"], "slab": "The slab was cut from the bulk crystal, and its lowest 48 atoms are held. Its cell has 96 atoms.", "method": "Plane-wave PAW DFT, with a dipole correction, a 3×3 k-mesh and 0.15 eV of Gaussian smearing, from which the energies are extrapolated to none. r²SCAN+rVV10 (cutoff 450 eV) chose the structures. RPBE (420 eV) and PBEsol (420 eV) relaxed those again wherever they give a value, with no wider search. Each of these has its own lattice constant. In the DFT code each final energy had a search for lower electronic states with collinear spins, which doesn't try every magnetic order. There is no spin–orbit, zero-point or thermal term, and no vibrations were calculated. The free atom is in each method's lowest state, which needn't be the real atom's.", "search": "The learned potentials PET-MAD-S v1.6.0 and PET-OMat-S v1.0.0 (with D3) relaxed 216 random, grown and altered starts, and any that split or came within 4.3 Å of its periodic image was dropped. r²SCAN+rVV10 at 450 eV on a 2×2 k-mesh shifted off Γ began to relax 7 of their low structures, and went on with 2, of which 2 had the full settings. A potential also chose some of the relaxations' steps, but every structure here ends on DFT's own forces (at most 0.06 eV/Å, or 0.08 in the other relaxed methods).", "definitions": "A cluster is heaped if an atom sits on top of others, or stands over 1.2 Å above one and clearly further from the slab, so an upright one counts. Any other is called flat, and can be tilted, puckered or even three-dimensional. Either may be a saddle. One under which a bond of the slab has parted counts apart, as reacted. Reactions, alloying and defects weren't searched for. But for their difference, the energies are of the lower of flat and heaped, and a positive binding is a gain.", "known_errors": "This method missed our own marks against measurements. In r²SCAN+rVV10, dimers' binding on metals had a median error of 47% (0.09 eV; always guessing the measured median gives 34%), too strong in 6 of 14, with the right sign in 10 of 11 changes over 0.1 eV. Lone atoms' binding, nearly all on metals, had a median error of 26% (0.53 eV; always guessing the measured median gives 15%), too strong in 21 of 26, with the right sign in 48 of 62 changes over 0.1 eV. Whether the flat cluster of six is the lower gave the observed wetting in 50 of 59 pairs, and wrongly said 'wets' in 9 and 'does not wet' in 0, while guessing that metals alone are wetted gets 50. No nitride, silica or passivated face was among these. A search of twice the effort from another seed, on 25 random pairs of this sort, ended over 0.1 eV lower for 8 of 129 structures and as much higher for 1 (by at most 1.2 eV, or 11% of that one's binding against free atoms). It found 6 forms that the first hadn't, and missed 3. With a denser mesh (and a metal one layer thicker) or a wider sheet, the binding per atom of 12 clusters of four against free atoms moved by at most 0.09 eV (2%). Heaped less flat moved by at most 0.11 eV (10% of its mean size), but for one case whose new search missed the lowest heap, by 2.0 eV.", "energies_eV": {"heaped less flat, for the whole cluster (positive if flat is lower)": {"r²SCAN+rVV10": 2.68, "RPBE": 2.25, "PBEsol": 2.45}, "binding per atom, against lone adatoms": {"r²SCAN+rVV10": 0.28, "RPBE": 0.22, "PBEsol": 0.37}, "binding of the last atom, against a lone adatom": {"r²SCAN+rVV10": 0.67, "RPBE": 0.5, "PBEsol": 0.79}, "energy per atom over the bulk metal": {"r²SCAN+rVV10": 0.47, "RPBE": 0.38, "PBEsol": 0.54}, "binding per atom, against free atoms": {"r²SCAN+rVV10": 5.52, "RPBE": 5.27, "PBEsol": 6.58}, "binding against two clusters, of 2 and 2 atoms": {"r²SCAN+rVV10": 0.82, "RPBE": 0.61, "PBEsol": 0.89}}, "agreement_on_the_sign": {"heaped less flat, for the whole cluster (positive if flat is lower)": "all 3 methods agree", "binding per atom, against lone adatoms": "all 3 methods agree"}, "structures_in_r²SCAN+rVV10": {"surface_cell_ang": [[10.95, -7.74], [7.3, 10.33]], "flat": {"shape": "planar", "raised_atoms": 0, "distances_between_neighbours_ang": [2.54, 2.55, 2.55, 2.55, 2.96], "each_atom's_nearest_in_the_slab_ang": ["W 2.57, W 2.57, W 2.95", "W 2.54, W 2.64", "W 2.54, W 2.64", "W 2.57, W 2.57, W 2.95"], "heights_over_the_clean_slab's_highest_atom_but_H_ang": [2.1, 2.06, 2.06, 2.1], "largest_move_of_a_slab_atom_but_H_ang": 0.09, "bader_charge_e": -0.15, "atoms'_Hirshfeld_moments_muB": [0.0, 0.0, 0.0, 0.0], "moment_of_the_cell_muB": 0.0, "work_function_eV": 4.21, "binding_within_the_cluster_lifted_off_and_frozen_eV": 6.47, "binding_of_that_frozen_cluster_to_the_slab_eV": 15.61, "distance_to_its_periodic_image_ang": 9.3, "atoms_from_its_middle_ang": ["Mo -1.69 1.19 0.02", "Mo -0.86 -1.21 -0.02", "Mo 0.86 1.21 -0.02", "Mo 1.69 -1.19 0.02"], "nearest_slab_atoms_ang": ["W 0.00 0.00 -2.08", "W 2.75 -0.01 -2.00", "W 0.92 -2.59 -2.00", "W -2.75 0.01 -2.00", "W -0.92 2.59 -2.00", "W 1.82 2.57 -2.06", "W -1.82 -2.57 -2.06", "W -3.66 2.59 -2.03", "W 3.66 -2.59 -2.03"]}, "heaped": {"shape": "three-dimensional", "raised_atoms": 1, "distances_between_neighbours_ang": [2.31, 2.36, 2.36, 2.93, 2.93, 3.0], "each_atom's_nearest_in_the_slab_ang": ["W 2.52, W 2.61, W 2.69", "W 2.52, W 2.61, W 2.68", "W 2.63, W 2.63, W 2.64", "W 3.83"], "heights_over_the_clean_slab's_highest_atom_but_H_ang": [1.98, 1.98, 2.1, 3.63], "largest_move_of_a_slab_atom_but_H_ang": 0.13, "bader_charge_e": 0.16, "atoms'_Hirshfeld_moments_muB": [0.1, 0.1, 0.2, 0.0], "moment_of_the_cell_muB": 0.5, "work_function_eV": 4.24, "binding_within_the_cluster_lifted_off_and_frozen_eV": 5.56, "binding_of_that_frozen_cluster_to_the_slab_eV": 13.85, "distance_to_its_periodic_image_ang": 9.6, "atoms_from_its_middle_ang": ["Mo -1.54 -0.75 -0.44", "Mo 0.19 1.70 -0.44", "Mo 1.38 -0.98 -0.32", "Mo -0.04 0.03 1.20"], "nearest_slab_atoms_ang": ["W -1.07 0.75 -2.41", "W 1.73 0.71 -2.30", "W -0.09 -1.87 -2.30", "W 2.69 -1.90 -2.42", "W 0.81 3.38 -2.45", "W -2.92 -1.89 -2.45", "W -1.93 3.33 -2.38", "W -3.78 0.71 -2.38"]}}, "lone_adatom": {"binding_against_the_free_atom_eV": {"r²SCAN+rVV10": 5.24, "RPBE": 5.05, "PBEsol": 6.21}, "in_r²SCAN+rVV10": {"each_atom's_nearest_in_the_slab_ang": ["W 2.44, W 2.44, W 2.79"], "heights_over_the_clean_slab's_highest_atom_but_H_ang": [1.84], "largest_move_of_a_slab_atom_but_H_ang": 0.11, "bader_charge_e": -0.09, "atoms'_Hirshfeld_moments_muB": [0.0], "moment_of_the_cell_muB": 0.0, "work_function_eV": 4.62}}, "free_atom's_unpaired_electrons": {"r²SCAN+rVV10": 6.0, "RPBE": 6.0, "PBEsol": 6.0}, "bulk_metal_cohesive_energy_eV": {"r²SCAN+rVV10": 5.99, "RPBE": 5.65, "PBEsol": 7.12}, "clean_slab_in_r²SCAN+rVV10": {"work_function_eV": 4.98}, "other_runs": "Those of the lone adatom, the clean slab and the other references are in this pair's record of two atoms, and each smaller cluster's in its own.", "run_times": ["search for a cluster's structures on the learned potential PET-MAD-S v1.6.0 (100 atoms): 433 s on 8 vCPUs (AMD EPYC).", "search for a cluster's structures on the learned potential PET-OMat-S v1.0.0 (100 atoms): 387 s on 8 vCPUs (AMD EPYC).", "r²SCAN+rVV10 points of a first look at a cluster (first steps chosen on PET-MAD-S v1.6.0, corrected to them), in the DFT code, 5 runs (100 atoms): 281 to 548 s each on 16 vCPUs (AMD EPYC).", "r²SCAN+rVV10 points of a first look at a cluster (first steps chosen on PET-OMat-S v1.0.0, corrected to them), in the DFT code, 2 runs (100 atoms): 300 to 496 s each on 16 vCPUs (AMD EPYC).", "r²SCAN+rVV10 points that relax a cluster (first steps chosen on PET-MAD-S v1.6.0, corrected to them), in the DFT code (100 atoms): 750 s on 16 vCPUs (AMD EPYC).", "r²SCAN+rVV10 points that relax a cluster, with the search for lower states (first steps chosen on PET-OMat-S v1.0.0, corrected to them), in the DFT code (100 atoms): 591 s on 32 vCPUs (AMD EPYC).", "r²SCAN+rVV10 points that relax a cluster, with the search for lower states (first steps chosen on PET-MAD-S v1.6.0, corrected to them), in the DFT code (100 atoms): 1,283 s on 32 vCPUs (AMD EPYC).", "RPBE points that relax a cluster, with the search for lower states (first steps chosen on PET-OMat-S v1.0.0, corrected to them), in the DFT code (100 atoms): 444 s on 32 vCPUs (AMD EPYC).", "PBEsol points that relax a cluster, with the search for lower states (first steps chosen on PET-OMat-S v1.0.0, corrected to them), in the DFT code (100 atoms): 311 s on 32 vCPUs (AMD EPYC).", "r²SCAN+rVV10 single points of a cluster lifted off its slab, with the search for lower states, in the DFT code, 2 runs (4 atoms): 183 to 266 s each on 8 vCPUs (AMD EPYC).", "RPBE points that relax a cluster, with the search for lower states (first steps chosen on PET-MAD-S v1.6.0, corrected to them), in the DFT code (100 atoms): 517 s on 32 vCPUs (AMD EPYC).", "PBEsol points that relax a cluster, with the search for lower states (first steps chosen on PET-MAD-S v1.6.0, corrected to them), in the DFT code (100 atoms): 539 s on 32 vCPUs (Intel Xeon)."]}